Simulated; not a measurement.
{"formula": "SrV2O6", "space_group": "C222", "property": "infrared spectrum", "method": {"name": "r²SCAN, from the harmonic vibrations at Γ and the Born charges", "program": "dft", "known_error": "In our tests of r²SCAN on 200 measured infrared and Raman lines of 41 crystals, half of the frequencies were within 1.6% and nine in ten within 7%, soft ones worst, but no intensity was compared with a measurement."}, "notes": ["By symmetry, the optical modes are 18A, seen in Raman spectra alone; and 19B1 + 20B2 + 21B3, seen in both Raman and infrared spectra.", "Only a few kinds of bond are examined in naming a mode's motion, so it may also stretch others.", "The lines are at their harmonic, transverse frequencies. Stability away from Γ wasn't calculated. Intensities are areas, averaged over directions and for a mole of the formula as it's written. A relative one has the largest as 100, and is null where symmetry forbids the line. Brackets give the direction of the field that is absorbed. Only the main shares of the kinetic energy are given.", "The remaining notes are on the crystal's structure and ground state.", "In our tests on thirteen oxides of pentavalent V, the gap in r²SCAN was from 13% narrower than the measured one to 30% wider, and more often wider."], "caution": "Some of these results are doubtful; see the notes after them.", "structure": {"cell": {"a": 8.253, "b": 12.369, "c": 7.64}, "sites": [["Sr", "2a", 0, 0, 0], ["Sr", "4h", 0, 0.1708, 0.5], ["V", "4k", 0.25, 0.25, 0.9222], ["V", "8l", 0.184, 0.4298, 0.2598], ["O", "4j", 0, 0.5, 0.239], ["O", "8l", 0.0865, 0.2373, 0.8015], ["O", "8l", 0.1604, 0.0105, 0.7002], ["O", "8l", 0.1786, 0.3425, 0.4202], ["O", "8l", 0.2435, 0.3702, 0.0547]], "relaxed_in": "r²SCAN", "starting_structure": "a guess, made by putting other elements into another crystal's structure, and relaxing or resizing it with learned potentials"}, "values": {"infrared_active_lines": 60, "strongest_line_cm-1": 711, "its_intensity_km_per_mol": 1729, "total_intensity_km_per_mol": 8176, "highest_polar_longitudinal_frequency_cm-1": 1043, "lines": [{"frequency_cm-1": 12, "symmetry": "B2 (∥ b)", "relative_intensity": 1, "raman_active": true, "kinetic_energy": "Sr 61%, O 33%"}, {"frequency_cm-1": 41, "symmetry": "B3 (∥ a)", "relative_intensity": 0, "raman_active": true, "kinetic_energy": "O 72%, V 22%"}, {"frequency_cm-1": 46, "symmetry": "B2 (∥ b)", "relative_intensity": 0, "raman_active": true, "kinetic_energy": "O 69%, V 22%"}, {"frequency_cm-1": 58, "symmetry": "A", "relative_intensity": null, "raman_active": true, "kinetic_energy": "Sr 55%, O 33%"}, {"frequency_cm-1": 70, "symmetry": "B2 (∥ b)", "relative_intensity": 0, "raman_active": true, "kinetic_energy": "O 67%, V 26%"}, {"frequency_cm-1": 71, "symmetry": "B3 (∥ a)", "relative_intensity": 0, "raman_active": true, "kinetic_energy": "O 57%, V 28%"}, {"frequency_cm-1": 80, "symmetry": "B1 (∥ c)", "relative_intensity": 0, "raman_active": true, "kinetic_energy": "O 53%, Sr 25%, V 21%"}, {"frequency_cm-1": 87, "symmetry": "B3 (∥ a)", "relative_intensity": 0, "raman_active": true, "kinetic_energy": "O 54%, Sr 26%, V 19%"}, {"frequency_cm-1": 88, "symmetry": "B2 (∥ b)", "relative_intensity": 4, "raman_active": true, "kinetic_energy": "Sr 68%, V 19%"}, {"frequency_cm-1": 98, "symmetry": "B3 (∥ a)", "relative_intensity": 1, "raman_active": true, "kinetic_energy": "Sr 55%, O 32%"}, {"frequency_cm-1": 101, "symmetry": "B2 (∥ b)", "relative_intensity": 0, "raman_active": true, "kinetic_energy": "O 66%, V 32%"}, {"frequency_cm-1": 102, "symmetry": "B3 (∥ a)", "relative_intensity": 2, "raman_active": true, "kinetic_energy": "O 37%, Sr 37%, V 26%"}, {"frequency_cm-1": 104, "symmetry": "A", "relative_intensity": null, "raman_active": true, "kinetic_energy": "O 58%, V 35%"}, {"frequency_cm-1": 107, "symmetry": "B1 (∥ c)", "relative_intensity": 0, "raman_active": true, "kinetic_energy": "Sr 90%"}, {"frequency_cm-1": 122, "symmetry": "B3 (∥ a)", "relative_intensity": 0, "raman_active": true, "kinetic_energy": "O 60%, Sr 22%, V 18%"}, {"frequency_cm-1": 129, "symmetry": "B1 (∥ c)", "relative_intensity": 2, "raman_active": true, "kinetic_energy": "O 56%, Sr 27%, V 17%"}, {"frequency_cm-1": 130, "symmetry": "B2 (∥ b)", "relative_intensity": 0, "raman_active": true, "kinetic_energy": "O 67%, V 22%"}, {"frequency_cm-1": 132, "symmetry": "A", "relative_intensity": null, "raman_active": true, "kinetic_energy": "O 37%, Sr 35%, V 28%"}, {"frequency_cm-1": 143, "symmetry": "B3 (∥ a)", "relative_intensity": 0, "raman_active": true, "kinetic_energy": "O 49%, Sr 32%, V 19%"}, {"frequency_cm-1": 143, "symmetry": "B1 (∥ c)", "relative_intensity": 0, "raman_active": true, "kinetic_energy": "Sr 80%, O 17%"}, {"frequency_cm-1": 145, "symmetry": "B2 (∥ b)", "relative_intensity": 2, "raman_active": true, "kinetic_energy": "O 57%, V 37%"}, {"frequency_cm-1": 151, "symmetry": "B1 (∥ c)", "relative_intensity": 6, "raman_active": true, "kinetic_energy": "O 49%, Sr 40%"}, {"frequency_cm-1": 159, "symmetry": "A", "relative_intensity": null, "raman_active": true, "kinetic_energy": "O 81%, V 17%"}, {"frequency_cm-1": 163, "symmetry": "B3 (∥ a)", "relative_intensity": 7, "raman_active": true, "kinetic_energy": "Sr 55%, O 29%, V 16%"}, {"frequency_cm-1": 177, "symmetry": "B2 (∥ b)", "relative_intensity": 0, "raman_active": true, "kinetic_energy": "O 82%"}, {"frequency_cm-1": 186, "symmetry": "A", "relative_intensity": null, "raman_active": true, "kinetic_energy": "O 75%, V 25%"}, {"frequency_cm-1": 188, "symmetry": "B1 (∥ c)", "relative_intensity": 0, "raman_active": true, "kinetic_energy": "O 94%"}, {"frequency_cm-1": 188, "symmetry": "B3 (∥ a)", "relative_intensity": 0, "raman_active": true, "kinetic_energy": "O 76%, Sr 15%"}, {"frequency_cm-1": 195, "symmetry": "A", "relative_intensity": null, "raman_active": true, "kinetic_energy": "O 92%"}, {"frequency_cm-1": 219, "symmetry": "B1 (∥ c)", "relative_intensity": 0, "raman_active": true, "kinetic_energy": "O 75%, V 23%"}, {"frequency_cm-1": 245, "symmetry": "B2 (∥ b)", "relative_intensity": 1, "raman_active": true, "kinetic_energy": "O 86%"}, {"frequency_cm-1": 246, "symmetry": "B3 (∥ a)", "relative_intensity": 0, "raman_active": true, "kinetic_energy": "O 84%"}, {"frequency_cm-1": 263, "symmetry": "B3 (∥ a)", "relative_intensity": 0, "raman_active": true, "kinetic_energy": "O 80%, V 19%"}, {"frequency_cm-1": 268, "symmetry": "B2 (∥ b)", "relative_intensity": 0, "raman_active": true, "kinetic_energy": "O 80%, V 19%"}, {"frequency_cm-1": 271, "symmetry": "B1 (∥ c)", "relative_intensity": 0, "raman_active": true, "kinetic_energy": "O 59%, V 38%"}, {"frequency_cm-1": 272, "symmetry": "A", "relative_intensity": null, "raman_active": true, "kinetic_energy": "O 63%, V 37%"}, {"frequency_cm-1": 284, "symmetry": "B1 (∥ c)", "relative_intensity": 0, "raman_active": true, "kinetic_energy": "O 94%"}, {"frequency_cm-1": 285, "symmetry": "B3 (∥ a)", "relative_intensity": 0, "raman_active": true, "kinetic_energy": "O 83%, V 16%"}, {"frequency_cm-1": 292, "symmetry": "A", "relative_intensity": null, "raman_active": true, "kinetic_energy": "O 94%"}, {"frequency_cm-1": 294, "symmetry": "B2 (∥ b)", "relative_intensity": 0, "raman_active": true, "kinetic_energy": "O 94%"}, {"frequency_cm-1": 295, "symmetry": "B1 (∥ c)", "relative_intensity": 0, "raman_active": true, "kinetic_energy": "O 94%"}, {"frequency_cm-1": 313, "symmetry": "A", "relative_intensity": null, "raman_active": true, "kinetic_energy": "O 88%"}, {"frequency_cm-1": 317, "symmetry": "B1 (∥ c)", "relative_intensity": 0, "raman_active": true, "kinetic_energy": "O 92%"}, {"frequency_cm-1": 320, "symmetry": "B3 (∥ a)", "relative_intensity": 0, "raman_active": true, "kinetic_energy": "O 69%, V 30%"}, {"frequency_cm-1": 323, "symmetry": "B2 (∥ b)", "relative_intensity": 4, "raman_active": true, "kinetic_energy": "O 67%, V 33%"}, {"frequency_cm-1": 344, "symmetry": "B1 (∥ c)", "relative_intensity": 0, "raman_active": true, "kinetic_energy": "O 91%"}, {"frequency_cm-1": 348, "symmetry": "A", "relative_intensity": null, "raman_active": true, "kinetic_energy": "O 93%"}, {"frequency_cm-1": 357, "symmetry": "B2 (∥ b)", "relative_intensity": 3, "raman_active": true, "kinetic_energy": "O 83%, V 17%"}, {"frequency_cm-1": 361, "symmetry": "B3 (∥ a)", "relative_intensity": 7, "raman_active": true, "kinetic_energy": "O 77%, V 23%"}, {"frequency_cm-1": 369, "symmetry": "A", "relative_intensity": null, "raman_active": true, "kinetic_energy": "O 96%"}, {"frequency_cm-1": 373, "symmetry": "B1 (∥ c)", "relative_intensity": 4, "raman_active": true, "kinetic_energy": "O 88%"}, {"frequency_cm-1": 380, "symmetry": "A", "relative_intensity": null, "raman_active": true, "kinetic_energy": "O 84%, V 16%"}, {"frequency_cm-1": 393, "symmetry": "B3 (∥ a)", "relative_intensity": 0, "raman_active": true, "kinetic_energy": "O 85%, V 15%"}, {"frequency_cm-1": 404, "symmetry": "B2 (∥ b)", "relative_intensity": 0, "raman_active": true, "kinetic_energy": "O 85%"}, {"frequency_cm-1": 454, "symmetry": "B1 (∥ c)", "relative_intensity": 2, "raman_active": true, "kinetic_energy": "O 59%, V 41%"}, {"frequency_cm-1": 480, "symmetry": "A", "relative_intensity": null, "raman_active": true, "kinetic_energy": "O 62%, V 38%"}, {"frequency_cm-1": 521, "symmetry": "B2 (∥ b)", "relative_intensity": 5, "raman_active": true, "kinetic_energy": "V 66%, O 34%"}, {"frequency_cm-1": 522, "symmetry": "B1 (∥ c)", "relative_intensity": 2, "raman_active": true, "kinetic_energy": "V 78%, O 22%"}, {"frequency_cm-1": 534, "symmetry": "B3 (∥ a)", "relative_intensity": 0, "raman_active": true, "kinetic_energy": "V 61%, O 39%"}, {"frequency_cm-1": 536, "symmetry": "A", "relative_intensity": null, "raman_active": true, "kinetic_energy": "V 73%, O 27%"}, {"frequency_cm-1": 711, "symmetry": "B2 (∥ b)", "relative_intensity": 100, "raman_active": true, "kinetic_energy": "O 83%, V 17%", "motion": "stretches V–O"}, {"frequency_cm-1": 713, "symmetry": "B3 (∥ a)", "relative_intensity": 36, "raman_active": true, "kinetic_energy": "O 83%, V 17%", "motion": "stretches V–O"}, {"frequency_cm-1": 840, "symmetry": "A", "relative_intensity": null, "raman_active": true, "kinetic_energy": "O 76%, V 24%", "motion": "stretches V–O"}, {"frequency_cm-1": 844, "symmetry": "B2 (∥ b)", "relative_intensity": 0, "raman_active": true, "kinetic_energy": "O 70%, V 30%", "motion": "stretches V–O"}, {"frequency_cm-1": 859, "symmetry": "B1 (∥ c)", "relative_intensity": 96, "raman_active": true, "kinetic_energy": "O 77%, V 23%", "motion": "stretches V–O"}, {"frequency_cm-1": 867, "symmetry": "B3 (∥ a)", "relative_intensity": 67, "raman_active": true, "kinetic_energy": "O 69%, V 30%", "motion": "stretches V–O"}, {"frequency_cm-1": 899, "symmetry": "B3 (∥ a)", "relative_intensity": 2, "raman_active": true, "kinetic_energy": "O 69%, V 31%", "motion": "stretches V–O"}, {"frequency_cm-1": 917, "symmetry": "B2 (∥ b)", "relative_intensity": 39, "raman_active": true, "kinetic_energy": "O 68%, V 32%", "motion": "stretches V–O"}, {"frequency_cm-1": 918, "symmetry": "B3 (∥ a)", "relative_intensity": 42, "raman_active": true, "kinetic_energy": "O 67%, V 33%", "motion": "stretches V–O"}, {"frequency_cm-1": 937, "symmetry": "B1 (∥ c)", "relative_intensity": 1, "raman_active": true, "kinetic_energy": "O 73%, V 27%", "motion": "stretches V–O"}, {"frequency_cm-1": 948, "symmetry": "A", "relative_intensity": null, "raman_active": true, "kinetic_energy": "O 72%, V 27%", "motion": "stretches V–O"}, {"frequency_cm-1": 957, "symmetry": "A", "relative_intensity": null, "raman_active": true, "kinetic_energy": "O 90%", "motion": "stretches V–O"}, {"frequency_cm-1": 960, "symmetry": "B2 (∥ b)", "relative_intensity": 6, "raman_active": true, "kinetic_energy": "O 67%, V 33%", "motion": "stretches V–O"}, {"frequency_cm-1": 963, "symmetry": "B1 (∥ c)", "relative_intensity": 6, "raman_active": true, "kinetic_energy": "O 87%", "motion": "stretches V–O"}, {"frequency_cm-1": 980, "symmetry": "B2 (∥ b)", "relative_intensity": 0, "raman_active": true, "kinetic_energy": "O 94%", "motion": "stretches V–O"}, {"frequency_cm-1": 985, "symmetry": "B1 (∥ c)", "relative_intensity": 4, "raman_active": true, "kinetic_energy": "O 79%, V 21%", "motion": "stretches V–O"}, {"frequency_cm-1": 989, "symmetry": "B3 (∥ a)", "relative_intensity": 12, "raman_active": true, "kinetic_energy": "O 94%", "motion": "stretches V–O"}, {"frequency_cm-1": 1001, "symmetry": "A", "relative_intensity": null, "raman_active": true, "kinetic_energy": "O 77%, V 23%", "motion": "stretches V–O"}]}, "ground_state": {"method": "r²SCAN", "program": "dft", "energy_above_hull_meV_per_atom": 1, "magnetic_order": "none"}, "notes_on_the_results": {"notes": ["The second strongest line, at 859 cm⁻¹, is 96% as strong as the strongest, so a small error could make them change places.", "The Born charges, as means over directions and each element's atoms, are 2.89 for Sr, 3.97 for V and −1.81 for O. A line's dipole needn't follow from the mean Born charges, since their principal values run from 1.93 to 3.36 for Sr, from 3.37 to 5.09 for V and from −6.10 to −0.52 for O.", "The polar mode at 12 cm⁻¹ is so soft that a small error in the forces would move it far.", "The lowest vibration at Γ, at 12 cm⁻¹, is too near zero to tell whether the crystal would distort.", "The stiffness against its softest strain is too small, or too uncertain, to tell whether the structure is mechanically stable."]}, "run_times": {"this_property": ["r²SCAN DFPT Γ-point phonons, permittivity and Born charges with their ground state (27 atoms, 3×3×3 k-mesh, further k-points of its own for the field's response): 2.6 min on 16 vCPUs (Intel Xeon)."]}}